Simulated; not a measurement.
{"title": "Native point defects in CoSi2", "crystal": {"formula": "CoSi2", "structure": "fluorite", "space group": "Fm-3m (225)", "r²SCAN conventional cell's edges in Å, and its angles": [5.316, 5.316, 5.316, 90.0, 90.0, 90.0]}, "method": "Plane-wave PAW DFT in our DFT code, in a periodic cell of 96 sites, at the perfect crystal's lattice at 0 K, with no spin–orbit coupling or zero-point energy. The learned potential PET-MAD proposed the starting structures, and gives none of the values. Structures and vibrations are r²SCAN's, with collinear spin in a defect's cell, started on its Co, with 0.25 eV of Gaussian smearing and k-points about 0.21 Å⁻¹ apart. Energies are single points on an interpolated mesh that is three times as fine, extrapolated from 0.15 eV of smearing to none, each with a search for lower electronic and magnetic states at 0.42 Å⁻¹. PBEsol and RPBE take those structures, scaled to their own volumes of the crystal. The smooth cutoff's middle is 510 eV in r²SCAN and 390 eV in the others. Each energy is corrected to zero pressure, by r²SCAN's stress and bulk modulus. The vibrations of 1 higher form were run separately, in 3 minutes on an H100, and aren't among its listed runs.", "lab_check": "This method missed its lab check. The main method differed from the measured values of 12 energies of vacancies' formation and migration by 12% on average; 5 elements' activation energies of self-diffusion by 3% on average; 5 elements' diffusion coefficients at high temperatures by a factor of 6.9 on average (all too low); 7 tracers' activation energies in compounds by 27% on average (5 too high); and 4 tracers' diffusion coefficients in compounds by a factor of 110 on average (all too low). Those are in Al, Co, Cu, Mo, MoSi2, Ni2Si, Ni3Al, NiAl, TiAl and W, and we found no firm value for Ru, Rh or Ir. Only the compounds' tracers were outside our limits. Compounds were taken as exactly stoichiometric, though a slight excess of one element can move their energies by more than these misses.", "our_tests": "In r²SCAN, in five or six crystals of high symmetry, cells of over twice the size moved 24 single defects' formation energies by 2% on average (0.13 eV at most), and 10 vacancies' barriers by 2% (0.08 eV). One of those cells' 9 searches for an interstitial missed its lowest form, by 0.2 eV. Denser k-points moved such energies by under 1% on average, and prefactors by up to threefold. A second search, on another potential, repeated 20 of 20 defects' barriers, and VASP's single points differed on 13 by under 1% on average (0.04 eV at most). A search can still miss a lower form or route. ", "about": "Defects are dilute and in equilibrium, which a real film may be far from at 400 °C or less. All methods take their entropies from r²SCAN's classical harmonic vibrations, with any under 1.0 THz raised to that, and with an even thermal expansion to first order. Electrons' and spins' entropies are left out. A compound's formation energies are effective ones: the slope of the Arrhenius plot of a defect's number at 300 °C, at a fixed composition, which is about zero for the defect that holds an excess. An excess of either element is held in solution, though a real crystal may shed it as another phase. Lengths are in Å, volumes in Å³, charges in e and moments in μB. Bader charges are rough, and are left out where the program found their basins unstable.", "search": "Each unlike site's vacancy or antisite was shaken, and an extra atom was tried in the holes and as dumbbells. DFT relaxed the lowest few of each. A compound's vacancy may fall lower by taking in an atom of the other element, which isn't sought here.", "supercell": [[0.0, 10.6311, 0.0], [0.0, 0.0, 10.6311], [10.6311, 0.0, 0.0]], "perfect crystal, in r²SCAN": {"Si": {"mean Bader charge": 0.58, "mean Bader volume": 12.1}, "Co": {"mean Bader charge": -1.16, "mean Bader volume": 13.4}}, "sets of far-apart defects that keep the composition, eV": {"the vacancies of one formula unit": {"r²SCAN": 5.63, "PBEsol": 5.74, "RPBE": 4.83}, "one antisite of each kind": {"r²SCAN": 2.84, "PBEsol": 3.2, "RPBE": 2.77}, "Co's vacancy and interstitial": {"r²SCAN": 1.44, "PBEsol": 1.31, "RPBE": 1.37}, "Si's vacancy and interstitial": {"r²SCAN": 4.78, "PBEsol": 4.68, "RPBE": 4.35}}, "defects": [{"defect": "Co vacancy", "stoichiometric": {"effective formation energy, eV": {"r²SCAN": 0.82, "PBEsol": 0.72, "RPBE": 0.75}, "log10 of its share of the sites at 400 °C": {"r²SCAN": -6.9, "RPBE": -6.5}}, "0.2 at.% more Co": {"effective formation energy, eV": {"r²SCAN": 1.44, "PBEsol": 1.31, "RPBE": 1.37}}, "0.2 at.% more Si": {"effective formation energy, eV": {"r²SCAN": 0.43, "PBEsol": 0.38, "RPBE": 0.39}}, "r²SCAN relaxation volume": -3.7, "in r²SCAN": {"parts": [{"part": "Co vacancy", "neighbours": {"Si": "8 at 2.28"}, "neighbours in the perfect cell": {"Si": "8 at 2.30"}, "neighbours' mean Bader charges": {"Si": 0.41}}]}, "structure": {"elements, in order": "Si64Co31", "positions": [[6.6329, 1.3174, 1.3174], [9.3028, 3.9873, 3.9874], [9.2933, 3.9777, 1.3204], [1.3281, 6.6436, 3.9874], [9.2932, 1.3205, 3.9777], [1.3281, 3.9873, 6.6437], [1.3171, 1.3342, 1.3342], [3.995, 3.9777, 3.9777], [3.9813, 3.9985, 1.3342], [6.636, 6.6533, 3.9777], [6.6497, 6.6326, 1.3342], [9.2932, 9.3107, 3.9777], [9.314, 9.2969, 1.3342], [1.3379, 1.3204, 3.9777], [3.9813, 1.3342, 3.9984], [6.636, 3.9777, 6.6534], [6.636, 3.9777, 3.9777], [9.3028, 6.6437, 6.6437], [9.3029, 6.6437, 3.9874], [1.3377, 9.3106, 6.6534], [6.6497, 1.3341, 6.6326], [9.2932, 3.9777, 9.3106], [9.3028, 3.9873, 6.6438], [1.3377, 6.6533, 9.3106], [9.314, 1.3341, 9.2969], [1.3378, 3.9777, 1.3204], [1.3377, 6.6533, 1.3205], [3.9813, 9.2968, 3.9985], [3.998, 9.3134, 1.3174], [6.6497, 1.3342, 3.9985], [1.3281, 3.9873, 3.9874], [3.995, 6.6533, 6.6533], [3.995, 6.6533, 3.9778], [6.6497, 9.2969, 6.6326], [6.6497, 9.2969, 3.9984], [9.2932, 1.3204, 6.6534], [1.3378, 1.3204, 6.6534], [3.9814, 3.9984, 9.2969], [3.9951, 3.9777, 6.6534], [6.6497, 6.6326, 9.2969], [6.6359, 6.6533, 6.6533], [9.314, 9.2968, 9.2969], [9.2933, 9.3106, 6.6533], [1.3171, 1.3342, 9.2969], [3.9982, 1.3173, 9.3137], [6.6497, 3.9985, 1.3342], [6.6497, 3.9984, 9.2969], [9.2932, 6.6534, 1.3204], [9.2932, 6.6534, 9.3107], [1.317, 9.2968, 1.3342], [1.3378, 9.3106, 3.9777], [3.9813, 1.3341, 6.6326], [1.3281, 6.6437, 6.6437], [3.998, 9.3134, 9.3136], [3.9813, 9.2968, 6.6326], [6.633, 1.3174, 9.3137], [1.3378, 3.9777, 9.3106], [3.9812, 6.6326, 1.3342], [3.9813, 6.6326, 9.2969], [6.6328, 9.3137, 1.3176], [6.6328, 9.3137, 9.3136], [9.314, 1.3342, 1.3342], [1.317, 9.2968, 9.2968], [3.9982, 1.3174, 1.3173], [7.9424, 2.6269, 0.0], [7.9424, 0.0, 2.6269], [0.0, 0.0, 0.0], [2.6887, 2.6269, 0.0], [5.3155, 5.3156, 0.0], [7.9423, 8.0044, 0.0], [2.6888, -0.0001, 2.6267], [5.3155, 2.6269, 2.6268], [7.9741, 5.3155, 2.6585], [5.3155, -0.0001, 5.3155], [7.974, 2.6585, 5.3156], [7.9424, -0.0001, 8.0042], [-0.0001, 5.3155, 0.0], [2.6885, 8.0041, -0.0001], [0.0, 2.6585, 2.6585], [2.6569, 5.3155, 2.6586], [5.3155, 8.0041, 2.6269], [0.0, 0.0, 5.3155], [2.657, 2.6585, 5.3155], [5.3155, 5.3155, 5.3155], [7.974, 7.9726, 5.3155], [2.6887, 0.0, 8.0042], [5.3155, 2.6268, 8.0042], [7.974, 5.3155, 7.9726], [-0.0001, 7.9726, 2.6586], [-0.0001, 5.3155, 5.3156], [2.6569, 7.9725, 5.3155], [0.0, 2.6585, 7.9726], [2.657, 5.3155, 7.9725], [5.3155, 8.0041, 8.0041], [-0.0001, 7.9725, 7.9725]]}}, {"defect": "Si vacancy", "stoichiometric": {"effective formation energy, eV": {"r²SCAN": 2.41, "PBEsol": 2.51, "RPBE": 2.04}}, "0.2 at.% more Co": {"effective formation energy, eV": {"r²SCAN": 2.09, "PBEsol": 2.21, "RPBE": 1.73}}, "0.2 at.% more Si": {"effective formation energy, eV": {"r²SCAN": 2.6, "PBEsol": 2.68, "RPBE": 2.22}}, "r²SCAN relaxation volume": -5.2, "in r²SCAN": {"parts": [{"part": "Si vacancy", "neighbours": {"Co": "4 at 2.15", "Si": "6 at 2.70"}, "neighbours in the perfect cell": {"Co": "4 at 2.30", "Si": "6 at 2.66"}, "neighbours' mean Bader charges": {"Co": -0.83, "Si": 0.53}}]}, "structure": {"elements, in order": "Si63Co32", "positions": [[9.3062, 3.9907, 3.9906], [9.2832, 3.9676, 1.3379], [1.3289, 6.6444, 3.9696], [9.2831, 1.338, 3.9676], [1.3288, 3.9697, 6.6443], [1.3288, 1.3289, 1.3288], [4.0432, 3.9301, 3.93], [4.0056, 3.9676, 1.3198], [6.6445, 6.6444, 3.9883], [6.6443, 6.6444, 1.3288], [9.2455, 9.3589, 3.93], [9.2831, 9.3212, 1.3198], [1.3288, 1.3289, 3.9884], [4.0055, 1.3198, 3.9677], [6.6443, 3.9885, 6.6444], [6.6534, 3.9677, 3.9676], [9.2852, 6.6444, 6.6444], [9.3074, 6.6541, 3.9919], [1.3288, 9.3192, 6.6444], [6.6444, 1.3289, 6.6444], [9.2456, 3.93, 9.3587], [9.3076, 3.992, 6.654], [1.3288, 6.6444, 9.3191], [9.2832, 1.3198, 9.3211], [1.3289, 3.9884, 1.3288], [1.3288, 6.6444, 1.3288], [3.9826, 9.2982, 3.9906], [4.0055, 9.3211, 1.3379], [6.6444, 1.329, 4.0288], [1.3385, 3.992, 3.9919], [4.0036, 6.6445, 6.6443], [3.9813, 6.6348, 3.9919], [6.6443, 9.3004, 6.6444], [6.6353, 9.3212, 3.9677], [9.3039, 1.3289, 6.6444], [1.3288, 1.3289, 6.6444], [3.9826, 3.9907, 9.2981], [3.9813, 3.992, 6.6347], [6.6444, 6.6444, 9.3004], [6.6444, 6.6444, 6.6444], [9.3061, 9.2982, 9.2982], [9.3075, 9.2969, 6.6348], [1.3288, 1.3289, 9.3004], [4.0057, 1.338, 9.3212], [6.6444, 4.0286, 1.3287], [6.6353, 3.9676, 9.3212], [9.3039, 6.6444, 1.3288], [9.3075, 6.6347, 9.2968], [1.3288, 9.3005, 1.3289], [1.3191, 9.2969, 3.9919], [3.9848, 1.3289, 6.6444], [1.3289, 6.6445, 6.6444], [4.0432, 9.3588, 9.3588], [3.9813, 9.2969, 6.654], [6.6443, 1.3288, 9.2601], [1.3193, 3.992, 9.2968], [3.9849, 6.6444, 1.3287], [3.9813, 6.654, 9.2969], [6.6445, 9.26, 1.3289], [6.6535, 9.3211, 9.3211], [9.3443, 1.3288, 1.329], [1.3385, 9.2969, 9.2968], [3.9445, 1.3289, 1.3288], [5.4057, 0.0901, 0.0902], [7.8831, 2.5674, 0.0902], [7.883, 0.0902, 2.5676], [0.0127, -0.0072, -0.0071], [2.6449, 2.6649, -0.0073], [5.3084, 5.3283, -0.0072], [7.9805, 7.9604, -0.0072], [2.6449, -0.0071, 2.6649], [5.4057, 2.5675, 2.5676], [7.9804, 5.3283, 2.6648], [5.3083, -0.0071, 5.3283], [7.9804, 2.665, 5.3283], [7.9804, -0.0072, 7.9605], [-0.0217, 5.2938, 0.006], [2.6793, 7.995, 0.006], [0.0128, 2.665, 2.6649], [2.6795, 5.2939, 2.6517], [5.3083, 7.9605, 2.6649], [-0.0218, 0.0061, 5.2938], [2.6794, 2.6518, 5.2938], [5.3215, 5.2939, 5.2937], [7.9672, 7.995, 5.2939], [2.6795, 0.0061, 7.995], [5.3083, 2.6649, 7.9605], [7.9672, 5.2937, 7.995], [-0.0218, 7.995, 2.6517], [0.0034, 5.3192, 5.3189], [2.6542, 7.9699, 5.319], [-0.0217, 2.6518, 7.995], [2.6543, 5.3191, 7.9697], [5.3215, 7.9949, 7.995], [0.0035, 7.9698, 7.9698]]}}, {"defect": "Co on Si's site", "stoichiometric": {"effective formation energy, eV": {"r²SCAN": 2.27, "PBEsol": 2.69, "RPBE": 2.23}}, "0.2 at.% more Co": {"effective formation energy, eV": {"r²SCAN": 1.33, "PBEsol": 1.81, "RPBE": 1.31}}, "0.2 at.% more Si": {"effective formation energy, eV": {"r²SCAN": 2.84, "PBEsol": 3.21, "RPBE": 2.78}}, "r²SCAN relaxation volume": 0.3, "in r²SCAN": {"parts": [{"part": "Co on Si's site", "neighbours": {"Co": "4 at 2.27", "Si": "6 at 2.68"}, "Bader charge": 0.26, "Bader volume": 11.5, "moment": 1.73}]}, "structure": {"elements, in order": "Si63Co33", "positions": [[9.3057, 3.9902, 3.9902], [9.306, 3.9905, 1.3296], [1.329, 6.6444, 3.9815], [9.3061, 1.3294, 3.9905], [1.3289, 3.9815, 6.6445], [1.3289, 1.3289, 1.3289], [4.002, 3.9713, 3.9715], [3.9828, 3.9905, 1.3283], [6.6445, 6.6445, 3.9887], [6.6445, 6.6446, 1.3289], [9.287, 9.3174, 3.9714], [9.3061, 9.2984, 1.3283], [1.329, 1.3288, 3.9886], [3.9829, 1.3283, 3.9905], [6.6444, 3.9886, 6.6444], [6.6451, 3.9905, 3.9906], [9.297, 6.6443, 6.6446], [9.3028, 6.6481, 3.9873], [1.3289, 9.3074, 6.6445], [6.6444, 1.3289, 6.6444], [9.2868, 3.9713, 9.3177], [9.3028, 3.9873, 6.6482], [1.3288, 6.6444, 9.3074], [9.306, 1.3284, 9.2984], [1.3288, 3.9887, 1.329], [1.3289, 6.6444, 1.3289], [3.9832, 9.2987, 3.9902], [3.9829, 9.2984, 1.3293], [6.6446, 1.3289, 4.0072], [1.3327, 3.9873, 3.9873], [3.9918, 6.6444, 6.6444], [3.9861, 6.6407, 3.9873], [6.6444, 9.3002, 6.6444], [6.6441, 9.2984, 3.9904], [9.3042, 1.3289, 6.6444], [1.3289, 1.3288, 6.6445], [3.9831, 3.9902, 9.2987], [3.986, 3.9873, 6.6407], [6.6444, 6.6446, 9.3003], [6.6445, 6.6444, 6.6445], [9.3057, 9.2987, 9.2986], [9.3029, 9.3016, 6.6408], [1.3288, 1.3289, 9.3002], [3.9828, 1.3296, 9.2984], [6.6443, 4.0076, 1.329], [6.6437, 3.9905, 9.2985], [9.3041, 6.6445, 1.329], [9.3028, 6.6407, 9.3016], [1.3289, 9.3003, 1.3289], [1.3253, 9.3016, 3.9872], [3.9848, 1.3289, 6.6443], [1.3289, 6.6444, 6.6445], [4.0019, 9.3175, 9.3174], [3.9861, 9.3016, 6.6481], [6.6444, 1.329, 9.2815], [1.325, 3.9873, 9.3016], [3.9846, 6.6446, 1.3289], [3.986, 6.6482, 9.3016], [6.6444, 9.2818, 1.3289], [6.645, 9.2984, 9.2983], [9.3229, 1.3289, 1.3289], [1.3326, 9.3016, 9.3015], [3.966, 1.329, 1.3288], [5.3356, 0.0203, 0.0199], [7.9528, 2.6379, 0.0204], [7.9535, 0.0199, 2.6375], [0.002, -0.0024, -0.0026], [2.6557, 2.6604, -0.0025], [5.313, 5.3177, -0.0024], [7.9758, 7.9715, -0.0024], [2.656, -0.0024, 2.6601], [5.3358, 2.6376, 2.6377], [7.9758, 5.3176, 2.6603], [5.3132, -0.0025, 5.3173], [7.9759, 2.6602, 5.3176], [7.9758, -0.0024, 7.9713], [-0.0043, 5.3113, 0.0004], [2.6619, 7.9776, 0.0002], [0.002, 2.6602, 2.6603], [2.6621, 5.3113, 2.6576], [5.3131, 7.9714, 2.6603], [-0.0041, 0.0002, 5.3113], [2.662, 2.6574, 5.3113], [5.3158, 5.3114, 5.3113], [7.9732, 7.9775, 5.3115], [2.6621, 0.0003, 7.9775], [5.313, 2.6603, 7.9713], [7.973, 5.3112, 7.9777], [-0.0041, 7.9775, 2.6575], [0.0023, 5.3178, 5.3178], [2.6555, 7.9711, 5.3178], [-0.0042, 2.6576, 7.9775], [2.6556, 5.3178, 7.9711], [5.3158, 7.9775, 7.9775], [0.0023, 7.971, 7.9711], [6.6444, 1.329, 1.3288]]}}, {"defect": "Si on Co's site", "stoichiometric": {"effective formation energy, eV": {"r²SCAN": 0.57, "PBEsol": 0.51, "RPBE": 0.53}}, "0.2 at.% more Co": {"effective formation energy, eV": {"r²SCAN": 1.51, "PBEsol": 1.39, "RPBE": 1.46}}, "0.2 at.% more Si": {"effective formation energy, eV": {"r²SCAN": 0.0, "PBEsol": -0.01, "RPBE": -0.01}, "log10 of its share of the sites at 400 °C": {"r²SCAN": -2.7, "PBEsol": -2.7, "RPBE": -2.7}}, "r²SCAN relaxation volume": 7.2, "in r²SCAN": {"parts": [{"part": "Si on Co's site", "neighbours": {"Si": "8 at 2.45"}, "Bader charge": -0.8}]}, "structure": {"elements, in order": "Si65Co31", "positions": [[6.7288, 1.4129, 1.4134], [9.3026, 3.9871, 3.987], [9.303, 3.9874, 1.3282], [1.3285, 6.6439, 3.9871], [9.3032, 1.3282, 3.9876], [1.3285, 3.987, 6.6441], [1.3084, 1.3318, 1.3316], [3.9874, 3.9875, 3.9875], [3.9839, 4.0071, 1.3317], [6.6437, 6.6437, 3.9874], [6.6471, 6.624, 1.3318], [9.3033, 9.3027, 3.9877], [9.3228, 9.2994, 1.3318], [1.328, 1.3283, 3.9876], [3.9838, 1.3316, 4.0072], [6.6439, 3.9876, 6.6435], [6.6438, 3.9875, 3.9875], [9.3027, 6.644, 6.6441], [9.3027, 6.644, 3.987], [1.3281, 9.3028, 6.6436], [6.6475, 1.3316, 6.6239], [9.303, 3.9874, 9.303], [9.3027, 3.9871, 6.6441], [1.328, 6.6434, 9.3029], [9.3227, 1.3317, 9.2995], [1.3281, 3.9874, 1.3283], [1.328, 6.6434, 1.3282], [3.9837, 9.2996, 4.0072], [3.9022, 9.218, 1.413], [6.6473, 1.3317, 4.0072], [1.3285, 3.987, 3.9871], [3.9874, 6.6435, 6.6435], [3.9874, 6.6436, 3.9875], [6.6473, 9.2994, 6.6238], [6.6472, 9.2994, 4.0073], [9.3031, 1.3281, 6.6436], [1.3281, 1.3282, 6.6437], [3.9841, 4.0071, 9.2993], [3.9875, 3.9876, 6.6435], [6.6473, 6.6238, 9.2995], [6.6439, 6.6435, 6.6435], [9.3229, 9.2994, 9.2995], [9.3032, 9.3028, 6.6435], [1.3084, 1.3316, 9.2994], [3.9026, 1.4133, 9.2177], [6.6472, 4.0071, 1.3317], [6.6472, 4.0072, 9.2994], [9.3031, 6.6434, 1.3283], [9.3031, 6.6435, 9.3029], [1.3084, 9.2993, 1.3316], [1.3281, 9.3029, 3.9875], [3.9839, 1.3317, 6.6239], [1.3285, 6.644, 6.6441], [3.9025, 9.2177, 9.218], [3.9839, 9.2994, 6.6239], [6.7286, 1.413, 9.2178], [1.328, 3.9876, 9.3027], [3.9838, 6.6239, 1.3317], [3.9839, 6.6238, 9.2994], [6.7288, 9.2181, 1.4134], [6.729, 9.2177, 9.2178], [9.3227, 1.3317, 1.3317], [1.3084, 9.2995, 9.2995], [3.9024, 1.4132, 1.4131], [5.3157, -0.0001, -0.0001], [7.9651, 2.6496, 0.0001], [7.9654, -0.0001, 2.65], [0.0, 0.0, 0.0001], [2.6659, 2.6497, -0.0002], [5.3155, 5.3156, 0.0001], [7.9652, 7.9815, 0.0002], [2.6657, 0.0001, 2.6495], [5.3155, 2.6496, 2.6497], [7.9755, 5.3155, 2.66], [5.3156, 0.0, 5.3155], [7.9757, 2.66, 5.3156], [7.9654, -0.0001, 7.9815], [0.0, 5.3154, 0.0001], [2.6659, 7.9813, -0.0001], [0.0, 2.6599, 2.66], [2.6556, 5.3155, 2.66], [5.3153, 7.9817, 2.6496], [0.0002, 0.0, 5.3157], [2.6556, 2.66, 5.3156], [5.3156, 5.3156, 5.3155], [7.9756, 7.9711, 5.3155], [2.6661, 0.0, 7.9815], [5.3157, 2.6497, 7.9812], [7.9756, 5.3155, 7.9712], [0.0001, 7.971, 2.66], [0.0, 5.3155, 5.3156], [2.6555, 7.9711, 5.3156], [0.0, 2.66, 7.9712], [2.6557, 5.3155, 7.9711], [5.3157, 7.9814, 7.9814], [0.0001, 7.9711, 7.9712]]}}, {"defect": "Co interstitial", "stoichiometric": {"effective formation energy, eV": {"r²SCAN": 0.62, "PBEsol": 0.59, "RPBE": 0.61}, "log10 of its share of the sites at 400 °C": {"PBEsol": -6.0}}, "0.2 at.% more Co": {"effective formation energy, eV": {"r²SCAN": 0.0, "PBEsol": 0.0, "RPBE": 0.0}, "log10 of its share of the sites at 400 °C": {"r²SCAN": -2.5, "PBEsol": -2.5, "RPBE": -2.5}}, "0.2 at.% more Si": {"effective formation energy, eV": {"r²SCAN": 1.01, "PBEsol": 0.93, "RPBE": 0.97}}, "r²SCAN relaxation volume": 2.8, "in r²SCAN": {"parts": [{"part": "Co interstitial", "neighbours": {"Si": "8 at 2.41", "Co": "6 at 2.58"}, "Bader charge": -0.16}]}, "structure": {"elements, in order": "Si64Co33", "positions": [[6.7092, 1.264, 1.3938], [9.3063, 3.9794, 3.9907], [9.2948, 3.9826, 1.3249], [1.3172, 6.656, 3.9983], [9.3063, 1.3362, 3.9907], [1.3247, 3.9793, 6.6403], [1.3362, 1.3328, 1.3249], [3.9906, 3.9826, 3.9794], [3.9217, 4.0515, 1.3939], [6.6371, 6.6485, 3.9908], [6.6405, 6.6371, 1.3249], [9.3139, 9.2905, 3.9983], [9.3063, 9.2982, 1.3216], [1.3248, 1.3362, 3.9907], [3.9906, 1.3328, 3.9793], [6.6404, 3.9827, 6.6519], [6.6405, 3.9827, 3.9793], [9.3137, 6.656, 6.6328], [9.3138, 6.656, 3.9983], [1.3172, 9.2905, 6.6327], [6.6405, 1.3328, 6.6517], [9.2947, 3.9826, 9.3062], [9.3062, 3.9794, 6.6404], [1.3247, 6.6485, 9.3095], [9.2948, 1.3328, 9.3062], [1.3362, 3.9827, 1.3249], [1.3248, 6.6484, 1.3216], [3.9939, 9.2981, 3.9908], [3.9906, 9.3096, 1.325], [6.6404, 1.3328, 3.9794], [1.3248, 3.9794, 3.9908], [3.9939, 6.6485, 6.6404], [3.9939, 6.6485, 3.9908], [6.6371, 9.2981, 6.6404], [6.6371, 9.2981, 3.9908], [9.3062, 1.3362, 6.6403], [1.3247, 1.3362, 6.6404], [3.9217, 4.0515, 9.2375], [3.9905, 3.9827, 6.6519], [6.6404, 6.6371, 9.3063], [6.6371, 6.6485, 6.6404], [9.3062, 9.2981, 9.3095], [9.3139, 9.2905, 6.6328], [1.3362, 1.3328, 9.3062], [3.9217, 1.2639, 9.2373], [6.7093, 4.0515, 1.3938], [6.7092, 4.0515, 9.2375], [9.3062, 6.6486, 1.3216], [9.3062, 6.6486, 9.3095], [1.3248, 9.2981, 1.3216], [1.3172, 9.2905, 3.9983], [3.9905, 1.3328, 6.6518], [1.3172, 6.656, 6.6328], [3.9906, 9.3096, 9.3062], [3.9938, 9.2981, 6.6404], [6.7093, 1.264, 9.2372], [1.3362, 3.9827, 9.3062], [3.9906, 6.6371, 1.325], [3.9906, 6.637, 9.3062], [6.6404, 9.3096, 1.325], [6.6404, 9.3097, 9.3062], [9.2949, 1.3328, 1.325], [1.3247, 9.298, 9.3095], [3.9217, 1.264, 1.3937], [7.8956, 2.6576, 0.0001], [7.9976, -0.0243, 2.6822], [0.0, 0.018, 0.0], [2.7354, 2.6577, 0.0], [5.3156, 5.2378, 0.0001], [7.9552, 7.9734, 0.0], [2.6335, -0.0243, 2.6821], [5.3155, 2.6577, 2.5801], [7.9976, 5.3399, 2.6821], [5.3154, 0.018, 5.3156], [7.9552, 2.6578, 5.3155], [7.9976, -0.0243, 7.9489], [-0.0001, 5.2974, 0.0], [2.6759, 7.9733, 0.0], [0.0, 2.6578, 2.6397], [2.6335, 5.3398, 2.6821], [5.3155, 7.9733, 2.6397], [0.0, 0.0066, 5.3155], [2.6759, 2.6577, 5.3156], [5.3156, 5.2974, 5.3156], [7.9667, 7.9734, 5.3156], [2.6334, -0.0243, 7.949], [5.3155, 2.6577, 8.051], [7.9975, 5.3398, 7.9491], [0.0, 7.9732, 2.6512], [0.0, 5.3089, 5.3156], [2.6643, 7.9732, 5.3156], [-0.0001, 2.6578, 7.9915], [2.6335, 5.3398, 7.9491], [5.3155, 7.9733, 7.9915], [-0.0001, 7.9733, 7.9798], [5.3155, 0.0778, 0.0], [5.3155, 2.6578, -0.0001]]}}, {"defect": "Si on Co's site and Co interstitial, which the Si interstitial can turn into", "stoichiometric": {"effective formation energy, eV": {"r²SCAN": 1.45, "PBEsol": 1.28, "RPBE": 1.27}}, "0.2 at.% more Co": {"effective formation energy, eV": {"r²SCAN": 1.76, "PBEsol": 1.57, "RPBE": 1.58}}, "0.2 at.% more Si": {"effective formation energy, eV": {"r²SCAN": 1.26, "PBEsol": 1.1, "RPBE": 1.09}}, "r²SCAN relaxation volume": 12.2, "in r²SCAN": {"parts": [{"part": "Si on Co's site", "neighbours": {"Co": "1 at 2.23", "Si": "4 at 2.42, 4 at 2.59"}, "Bader charge": -0.44}, {"part": "Co interstitial", "neighbours": {"Si": "1 at 2.23, 4 at 2.29, 4 at 2.70", "Co": "4 at 2.64"}, "Bader charge": -0.5, "Bader volume": 10.9}], "the parts' distances from each other, from an antisite's lattice site": [2.2]}, "structure": {"elements, in order": "Si65Co32", "positions": [[6.8331, 1.4062, 1.5175], [9.3066, 3.9784, 3.9909], [9.301, 3.9946, 1.33], [1.3166, 6.655, 3.9989], [9.3102, 1.3341, 3.9945], [1.3246, 3.9783, 6.6402], [1.3065, 1.333, 1.3252], [3.9855, 3.9945, 3.9854], [3.9335, 4.0634, 1.3819], [6.6408, 6.6447, 3.9917], [6.6483, 6.6205, 1.3328], [9.3136, 9.2919, 3.9978], [9.3223, 9.2925, 1.3241], [1.3211, 1.3341, 3.9945], [3.9901, 1.3328, 4.009], [6.6456, 3.9947, 6.6454], [6.6456, 3.9946, 3.9853], [9.3145, 6.6551, 6.6321], [9.3147, 6.6551, 3.999], [1.3178, 9.292, 6.6334], [6.641, 1.3328, 6.6218], [9.3008, 3.9946, 9.301], [9.3065, 3.9784, 6.6401], [1.3236, 6.6446, 9.3057], [9.3246, 1.3329, 9.3058], [1.3301, 3.9947, 1.3299], [1.3237, 6.6445, 1.3252], [3.9913, 9.2926, 4.0067], [3.9055, 9.2318, 1.4096], [6.6409, 1.3328, 4.0091], [1.3247, 3.9784, 3.9909], [3.9903, 6.6446, 6.6392], [3.9901, 6.6447, 3.9917], [6.6396, 9.2924, 6.6243], [6.6397, 9.2926, 4.0066], [9.31, 1.3341, 6.6366], [1.3211, 1.3341, 6.6368], [3.9337, 4.0634, 9.2491], [3.9856, 3.9947, 6.6456], [6.6483, 6.6204, 9.2983], [6.6409, 6.6446, 6.639], [9.3222, 9.2926, 9.307], [9.3133, 9.2919, 6.6332], [1.3064, 1.3329, 9.3058], [3.7981, 1.407, 9.1134], [6.6977, 4.0636, 1.3821], [6.6975, 4.0634, 9.249], [9.3074, 6.6446, 1.3253], [9.3073, 6.6446, 9.3057], [1.3088, 9.2925, 1.3239], [1.3178, 9.2918, 3.9978], [3.9903, 1.3328, 6.6219], [1.3165, 6.6551, 6.6322], [3.906, 9.2316, 9.2214], [3.9915, 9.2925, 6.6244], [6.8331, 1.4068, 9.1133], [1.33, 3.9947, 9.301], [3.9829, 6.6204, 1.3327], [3.9829, 6.6204, 9.2984], [6.7255, 9.2321, 1.4098], [6.7254, 9.2318, 9.2212], [9.3247, 1.3329, 1.3254], [1.3089, 9.2924, 9.307], [3.7981, 1.4064, 1.5173], [5.3156, -0.0353, 0.0001], [7.9088, 2.6767, 0.0001], [7.9896, -0.0214, 2.674], [0.0, 0.01, 0.0], [2.7223, 2.6769, -0.0002], [5.3157, 5.2511, 0.0001], [7.9575, 7.9688, 0.0], [2.6416, -0.0214, 2.6736], [5.3155, 2.6766, 2.5932], [7.9993, 5.3372, 2.6839], [5.3155, 0.0099, 5.3155], [7.9575, 2.6596, 5.3154], [7.9891, -0.0214, 7.9573], [-0.0002, 5.3049, -0.0001], [2.6735, 7.9685, -0.0001], [0.0002, 2.6596, 2.6418], [2.6319, 5.3371, 2.6836], [5.3154, 7.969, 2.6418], [0.0002, 0.0037, 5.3157], [2.6736, 2.6595, 5.3157], [5.3155, 5.3049, 5.3153], [7.9693, 7.9718, 5.3153], [2.6421, -0.0215, 7.9577], [5.3157, 2.6769, 8.0374], [7.9992, 5.3372, 7.9472], [0.0001, 7.9716, 2.6536], [0.0001, 5.3074, 5.3156], [2.6618, 7.9717, 5.3156], [-0.0002, 2.6595, 7.9892], [2.6319, 5.3371, 7.9474], [5.3157, 7.9686, 7.989], [-0.0001, 7.9718, 7.9774], [5.3157, 2.1992, -0.0001]]}}, {"defect": "Si interstitial", "stoichiometric": {"effective formation energy, eV": {"r²SCAN": 2.38, "PBEsol": 2.18, "RPBE": 2.31}}, "0.2 at.% more Co": {"effective formation energy, eV": {"r²SCAN": 2.69, "PBEsol": 2.47, "RPBE": 2.62}}, "0.2 at.% more Si": {"effective formation energy, eV": {"r²SCAN": 2.19, "PBEsol": 2.0, "RPBE": 2.13}}, "r²SCAN relaxation volume": 7.1, "in r²SCAN": {"parts": [{"part": "Si interstitial", "neighbours": {"Si": "8 at 2.47", "Co": "6 at 2.54"}, "Bader charge": 0.46}]}}], "run_times": ["r²SCAN relaxation of the crystal, and its stresses in each functional, in our DFT code (3 atoms): 21 s on 16 vCPUs (AMD EPYC).", "r²SCAN relaxation in our DFT code, 2 runs (96 to 97 atoms): 10 to 13 s each on one H200.", "r²SCAN single point, with a search for lower electronic states, in our DFT code, 8 runs (95 to 97 atoms): 19 to 27 s each on one H200.", "PBEsol single point, with a search for lower electronic states, in our DFT code, 8 runs (95 to 97 atoms): 13 to 26 s each on one H200.", "RPBE single point, with a search for lower electronic states, in our DFT code, 8 runs (95 to 97 atoms): 13 to 20 s each on one H200.", "r²SCAN vibrations in our DFT code, 8 runs (95 to 97 atoms): 16 to 245 s each on one H200.", "search for forms on a learned potential, 6 runs (95 to 97 atoms): 23 to 170 s each on 16 vCPUs (AMD EPYC, Intel Xeon).", "r²SCAN single points on proposed structures in our DFT code, 6 runs (95 to 97 atoms): 47 to 121 s each on 16 vCPUs (AMD EPYC).", "r²SCAN relaxation in our DFT code, 6 runs (95 to 97 atoms): 82 to 139 s each on 16 vCPUs (AMD EPYC)."]}